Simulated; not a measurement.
{"property": "binding of a point defect to a dislocation", "host": "Ru", "host_structure": "hcp", "dislocation": "basal ⟨a⟩ edge dislocation", "burgers_vector": "1/3⟨11-20⟩, 2.69 Å long", "line": "⟨1-100⟩", "glide_plane": "(0001)", "defect": "Ir in place of Ru", "series": ["Substitutes for Ru, and its vacancy, at the basal ⟨a⟩ edge dislocation in Ru, by defect", "Ir in place of Ru at the dislocations of Ru, by dislocation", "Substitutional Ir at the basal ⟨a⟩ edge dislocation in hcp elements, by host"], "definition": "The defect's energy in the perfect crystal less that at its best place found at the core, each over the same cell without it, so that a positive value means attraction. The defect is defined by the atoms added and removed, and may take any shape.", "cell": "A periodic cell of 744 atoms, 9.3 Å long along the line, has two straight dislocations of opposite sign. Each lies 23 Å from the nearest other, and the cell was strained to cancel its mean normal stresses across the line, which leaves shear stresses of up to 1.7 GPa. Like dislocations repeat every 42 Å on a glide plane, which makes a split or spread core narrower than a lone one. One dislocation takes the defect.", "method": "Plane-wave PAW DFT in our DFT code, at 0 K, with no vibrations or spin–orbit coupling. Every run has a cutoff of 330 eV (the middle of its fade, and below the program's default for many elements), with our DFT code's larger frozen core for Ru, and Gaussian smearing of 0.25 eV. PBEsol relaxed the structures, at its own lattice. The values in r²SCAN and RPBE are single points on those, scaled to each one's own volume. Each supercell's energy follows our DFT code's search for lower electronic states, magnetic ones included. The reference is a perfect supercell of 256 atoms with the same length along the line. Forces are under 0.02 eV/Å, with the atoms over 11 Å across the line from the defect held, on a 1×1×2 k-mesh that is shifted by a quarter step. Half-shifted meshes of 2×3×7 and 3×3×7 in the two cells, run from the same moments with no new search, change PBEsol's binding by +0.00 eV, which is added to each method's value. They also decide between places within 0.08 eV.", "search": "At the core the learned potential PET-MAD made 47 relaxations, from unlike sites and from random leaps. DFT relaxed 6 structures: the lowest of those and some sites picked for their strain or bonding. The perfect crystal was searched likewise, with 1 in DFT.", "known_errors": "This kind of calculation narrowly missed its check against measurements. r²SCAN gave 9 of 13 bindings within a factor of 1.5 (median error 18%), while H in Al, N in Fe, O in Ta and Ag in Al were 36 to 70% too weak. Differences between like cases had 13 of 16 signs right, but a median error of 53%, where 50% was allowed. That covers only the hosts Al, Fe, Ni, Cu, Ag, Ta and W. In a test with embedded-atom potentials, this cell bound a vacancy 35% more strongly in Mg and 9% more strongly in Zr than a cell over twice as wide. In 5 DFT repeats, a line at least half as long again changed the binding by 0.015 eV (3%) on average. In 11 random cases, a search twice as wide and from another seed changed none by over 0.03 eV (3%). On nine bindings in Al, Cu, Mo and W, eight of them in smaller cells, r²SCAN in VASP differed by 0.012 eV (2%) on average, and by at most 0.035 eV (9%). On 27 in Al, Nb and Ta it differed by 0.029 eV (4%) on average, and most for Fe, whose moments differed too: by 0.12 eV (14%) in Ta, and by 0.23 eV in Nb, where our DFT code found no binding. In 58 tests of r²SCAN, PBEsol and RPBE on small cells, these settings gave forces within 0.5% of those at 600 eV with the default cores.", "binding_energy_eV": {"PBEsol": 0.06, "r²SCAN": 0.07, "RPBE": 0.06}, "agreement": "All find attraction. They span 0.01 eV, or 16% of their mean size.", "by_place": {"about": "PBEsol's binding at each unlike place that it relaxed, on the relaxations' mesh, plus the finer meshes' change of the best place's binding. So the other rows can be 0.1 eV off.", "columns": ["x from the core's middle (Å)", "y", "the clean site's volume (% over the crystal's)", "nearest atoms", "binding (eV)"], "rows": [[-1.4, 1.8, 11.2, "11 Ru at 2.58–3.01 Å", 0.06], [0.1, 1.8, 8.9, "11 Ru at 2.58–3.00 Å", 0.05], [3.4, 1.8, 12.0, "12 Ru at 2.60–3.22 Å", 0.03], [8.3, -10.9, -0.2, "12 Ru at 2.63–2.70 Å", -0.01, "between the dislocations"], [-3.5, -0.4, -2.5, "11 Ru at 2.51–2.71 Å", -0.02], [-2.3, -2.6, -5.0, "12 Ru at 2.57–2.69 Å", -0.09]]}, "structures_in_PBEsol": {"about": "Of the main states. Atoms are given in Å from the guest, with z along the line, and at the core y normal to (0001). The crystal's nearest neighbours are 2.66 Å apart. A Löwdin charge depends on its basis, and suits only a comparison of the two places.", "clean_core": {"atoms_unlike_the_crystal's_by_common_neighbour_analysis_in_4.66_ang_of_line": {"fcc": 4, "other": 10}}, "at_the_core": {"ang_from_the_core's_middle": 2.3, "side": "away from the extra half-plane (stretched)", "clean_site's_Voronoi_volume_percent_over_the_crystal's": 11.2, "nearest_atoms": "11 Ru at 2.58–3.01 Å", "ang_off_its_site": 0.3, "host_atoms_that_moved_over_0.3_bonds": 0, "Lowdin_charge_e": 0.21, "moment_added_to_the_cell_muB": 0.0, "atoms": ["Ir 0.00 0.00 0.00", "Ru 0.39 -2.28 -1.15", "Ru -1.26 2.10 -0.85", "Ru 0.20 2.10 1.52", "Ru -1.30 0.03 2.33", "Ru -0.87 -2.28 1.23", "Ru 1.68 2.05 -0.76", "Ru 1.49 0.01 2.38", "Ru -2.83 0.08 -0.10", "Ru -1.49 0.00 -2.40", "Ru 1.86 0.02 -2.28", "Ru 1.63 -2.24 1.18", "Ru -2.12 -2.22 -1.05", "Ru 3.37 -0.02 -0.01", "Ru -2.65 2.13 1.50", "Ru 0.22 2.08 -3.09", "Ru 2.84 -2.26 -1.13"]}, "in_the_perfect_crystal": {"nearest_atoms": "12 Ru at 2.64–2.70 Å", "ang_off_its_site": 0.0, "host_atoms_that_moved_over_0.3_bonds": 0, "Lowdin_charge_e": 0.27, "moment_added_to_the_cell_muB": 0.0, "atoms": ["Ir 0.00 0.00 0.00", "Ru 0.00 -2.13 1.56", "Ru 0.00 2.13 1.56", "Ru 1.35 -2.13 -0.78", "Ru 1.35 2.13 -0.78", "Ru -1.35 -2.13 -0.78", "Ru -1.35 2.13 -0.78", "Ru -1.35 0.00 2.34", "Ru -2.70 0.00 0.00", "Ru 1.35 0.00 2.34", "Ru -1.35 0.00 -2.34", "Ru 2.70 0.00 0.00", "Ru 1.35 0.00 -2.34", "Ru 2.69 -2.13 1.55", "Ru 2.69 2.13 1.55", "Ru -2.69 2.13 1.55", "Ru -2.69 -2.13 1.55", "Ru 0.00 -2.13 -3.11", "Ru 0.00 2.13 -3.11"]}}, "run_times": ["PBEsol relaxation of the host alone in the dipole's cell, with a search for lower electronic states, in our DFT code (744 atoms): 293 s on one H200.", "a search of a defect's sites and shapes, with the learned potential PET-MAD, 2 runs (256 to 744 atoms): 79 to 288 s each on 16 vCPUs (AMD EPYC).", "PBEsol relaxation of the defect in the dipole's cell, with a search for lower electronic states, in our DFT code, 4 runs (744 atoms): 197 to 210 s each on one H200.", "PBEsol relaxation of the defect in the dipole's cell, with a search for lower electronic states, in our DFT code, 2 runs (744 atoms): 219 to 228 s each on one H100.", "PBEsol single point of the host alone in the dipole's cell, on a finer mesh, in our DFT code (744 atoms): 172 s on one H200.", "PBEsol single point of the defect in the dipole's cell, on a finer mesh, in our DFT code, 3 runs (744 atoms): 175 to 180 s each on one H200.", "r²SCAN single point of the defect in the dipole's cell, with a search for lower electronic states, in our DFT code (744 atoms): 338 s on one H200.", "r²SCAN single point of the host alone in the dipole's cell, with a search for lower electronic states, in our DFT code (744 atoms): 313 s on one H200.", "RPBE single point of the defect in the dipole's cell, with a search for lower electronic states, in our DFT code (744 atoms): 187 s on one H200.", "RPBE single point of the host alone in the dipole's cell, with a search for lower electronic states, in our DFT code (744 atoms): 185 s on one H200.", "PBEsol relaxation of the host alone in the perfect supercell, with a search for lower electronic states, in our DFT code (256 atoms): 671 s on 16 vCPUs (AMD EPYC).", "PBEsol relaxation of the defect in the perfect supercell, with a search for lower electronic states, in our DFT code (256 atoms): 908 s on 16 vCPUs (AMD EPYC).", "PBEsol single point of the host alone in the perfect supercell, on a finer mesh, in our DFT code (256 atoms): 28 s on one H200.", "PBEsol single point of the defect in the perfect supercell, on a finer mesh, in our DFT code (256 atoms): 27 s on one H200.", "r²SCAN single point of the defect in the perfect supercell, with a search for lower electronic states, in our DFT code (256 atoms): 1,500 s on 16 vCPUs (AMD EPYC).", "r²SCAN single point of the host alone in the perfect supercell, with a search for lower electronic states, in our DFT code (256 atoms): 1,040 s on 16 vCPUs (AMD EPYC).", "RPBE single point of the defect in the perfect supercell, with a search for lower electronic states, in our DFT code (256 atoms): 1,124 s on 16 vCPUs (AMD EPYC).", "RPBE single point of the host alone in the perfect supercell, with a search for lower electronic states, in our DFT code (256 atoms): 582 s on 16 vCPUs (AMD EPYC)."]}